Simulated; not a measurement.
{"formula": "Zr8Pt3Ag", "space_group": "P4/mmm", "property": "Bader charges", "method": {"name": "r²SCAN, with Bader's analysis of the density", "program": "our DFT code", "known_error": "In our tests on over 100 crystals, our DFT code's and VASP's mean charges of an element differed by 0.01 e in the median, and by about 0.3 e at most, in perchlorates, where our DFT code's match a calculation with all the electrons."}, "notes": ["A Bader charge is not an oxidation state: in a salt it's usually smaller, and in an alloy it also counts how the atoms share the space.", "Our own script averages the atoms' charges, and gives any maximum of the density on a bond between two like atoms of a non-metal or metalloid to those atoms.", "Electrons between the atoms, as in an electride, count as an atom's unless the density has a maximum there.", "The values leave out spin–orbit coupling."], "caution": "Some of these results are doubtful; see the notes after them.", "structure": {"cell": {"a": 3.352, "c": 21.708}, "sites": [["Zr", "2g", 0, 0, 0.1681], ["Zr", "2g", 0, 0, 0.3204], ["Zr", "2h", 0.5, 0.5, 0.0762], ["Zr", "2h", 0.5, 0.5, 0.4138], ["Pt", "1a", 0, 0, 0], ["Pt", "2h", 0.5, 0.5, 0.2446], ["Ag", "1b", 0, 0, 0.5]], "relaxed_in": "r²SCAN", "starting_structure": "a guess, made by putting other elements into another crystal's structure, and relaxing or resizing it with learned potentials"}, "values": {"mean_charges_e": {"Zr": null, "Pt": -1.85, "Ag": -1.2}, "mean_basin_volumes_Å3": {"Zr": 17.4, "Pt": 25.2, "Ag": 24.5}, "electrons_outside_the_atoms_per_formula_unit": null}, "ground_state": {"method": "r²SCAN", "program": "our DFT code", "energy_above_hull_meV_per_atom": 38, "magnetic_order": "none"}, "notes_on_the_results": {"notes": ["The density has maxima away from the nuclei, whose 0.93 electrons per formula unit belong to no atom.", "Some are so faint that a small change of the density could remove them. Zr has +0.96 e with them and about +0.84 without, so its charge is not settled."]}, "run_times": {"this_property": ["Our DFT code, r²SCAN single point with Bader charges (12 atoms, 484 k-points): 51 s on 4 vCPUs (AMD EPYC)."]}}